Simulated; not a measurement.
{"subject": "Diffusion of the Si interstitial along the Σ3 (111)[1-10] symmetric tilt boundary of NiSi2 (fluorite)", "series": ["Interstitials diffusing along the Σ3 (111)[1-10] symmetric tilt boundary of NiSi2 (fluorite), in which the moving element changes", "Diffusion of the Si interstitial along grain boundaries of NiSi2 (fluorite), in which the boundary changes"], "method": "Plane-wave PAW r²SCAN, at a cutoff of 480 eV, with no spin–orbit coupling, zero-point energy, tunnelling or entropy. The periodic cell has 210 sites and one defect, 10.1 Å from its images. Its size is fixed, as are the atoms at its second boundary, 16.4 Å away. The perfect crystal's cell has 96 sites, and meshes that are about as dense. A learned potential proposed the defect's forms and the hops between them, some of several atoms at once, within about 4.5 Å of the boundary. An optimiser of ours then relaxed on r²SCAN's forces the forms that might be lowest, and the forms and saddles of the lowest routes, aiming at 0.03 eV/Å, on 4 k-points and with a Gaussian smearing of 0.25 eV. Those runs had no spin. Hops in which atoms pass from site to site in a ring round the cell, or that take an antisite about half its width from the rest of the defect, were left out. Each relaxed hop was traced from end to end, in steps that move no atom by more than about 1 Å, so a short one may have no points but its ends and its top. No frequencies were calculated. Each energy is a single point on 21 k-points, with a search for lower electronic states, extrapolated from a smearing of 0.15 eV. There the program solves a few k-points and interpolates to the rest, and the search's trials take a coarser mesh. The other methods are such single points on r²SCAN's deciding structures, on 21 k-points, scaled to their own volume of NiSi2: PBEsol (360 eV, lengths × 1.0007) and RPBE (360 eV, lengths × 1.0174). Lengths, charges and moments are r²SCAN's. A route is a chain of hops that carries the defect on without end, at least partly along the named direction, and its migration barrier is its highest point over that defect's lowest form. Forms with Si on the other element's site, beside an extra atom of that, were sought too, and a barrier counts from one if it's lowest. Hops to them weren't sought systematically, though any that turned up count, and that atom wasn't followed away. The clean boundary has the crystal's composition, and a strongly bound defect may mean that a real one doesn't. Each migration barrier counts from the lowest state in its own cell, so where the boundary binds the mover it can have a higher one than the crystal and still carry more.", "known_errors": "In random cases without a gap, a second search, twice as hard and on another potential, changed the easiest direction's value by 0.03 eV on average (2% of the mean value), and by over 0.1 eV in 4 of 32, and the other direction's by 0.02 eV on average (1% of the mean value), and by over 0.1 eV in 3 of 32. In tests, mostly of metals' grain boundaries, a new search in a cell of about twice the area changed the easiest direction's value by 0.15 eV on average (8% of the mean value), and by over 0.1 eV in 7 of 12, and the other direction's by 0.13 eV on average (6% of the mean value), and by over 0.1 eV in 3 of 11. One ordered boundary or interface at 0 K isn't a real one, which is more disordered and has many routes. ", "lab_check": "Too few measurements could be compared to pass or fail our migration barriers in conducting compounds. The mean error of r²SCAN was 1.56 eV for 3 loosely measured activation energies of guests in films of TiN (205% of their size, with all of ours too high). Such measurements disagree widely, and a film may have open gaps between its grains.", "clean_boundary": {"method": "r²SCAN", "crystal": "fluorite", "sigma": 3, "disorientation_deg": 60.0, "energy_J_m2": 0.639, "excess_volume_A": 0.82, "work_of_separation_J_m2": 1.59, "roomiest_hole_radius_A": 2.51, "roomiest_hole_radius_in_the_bulk_A": 2.33, "repeat_in_coincidence_cells": 1, "found_by": "A search of 7,980 trials on interatomic potentials, ranked by the learned PET-MAD, varied the grains' slide, the boundary's number of atoms and its repeat, at the crystal's composition. r²SCAN relaxed the lowest candidates, and this is the lowest of those that ended soundly, or the simplest that ties with it."}, "doubts": ["Some of these results are doubtful; see the notes after them."], "in_the_perfect_crystal": [{"defect": "the Si interstitial", "searched": {"PET-MAD": {"starts": 88, "forms": 2, "paths": 111}, "r²SCAN": {"forms": 4, "paths": 1, "further_tops_looked_at": 5}}, "forms": [{"form": "A", "antisites": ["Si on Ni"], "atoms_between_sites": ["Ni"], "Si_atom_farthest_off_a_site": {"neighbours_A": {"Si": [2.44, 2.44, 2.44, 2.44, 2.44, 2.44, 2.44, 2.44]}, "next_atom_beyond_those_A": 3.85, "Voronoi_volume_A3": 12.6, "from_the_nearest_Si_site_A": 2.33, "Bader_charge_e": 0.23}, "host_atoms_well_off_their_sites": 2, "over_the_lowest_form_eV": {"r²SCAN": 0.0}}, {"form": "B", "antisites": ["Si on Ni"], "atoms_between_sites": ["Ni"], "Si_atom_farthest_off_a_site": {"neighbours_A": {"Si": [2.41, 2.41, 2.41, 2.41, 2.44, 2.44, 2.45, 2.45]}, "next_atom_beyond_those_A": 3.2, "Voronoi_volume_A3": 12.3, "from_the_nearest_Si_site_A": 2.24, "Bader_charge_e": 0.25}, "host_atoms_well_off_their_sites": 2, "over_the_lowest_form_eV": {"r²SCAN": 0.02}}, {"form": "C", "antisites": ["Si on Ni"], "atoms_between_sites": ["Ni"], "Si_atom_farthest_off_a_site": {"neighbours_A": {"Ni": [2.08], "Si": [2.34, 2.34, 2.34, 2.34]}, "next_atom_beyond_those_A": 2.89, "Voronoi_volume_A3": 13.5, "from_the_nearest_Si_site_A": 2.09, "Bader_charge_e": 0.89}, "host_atoms_well_off_their_sites": 2, "over_the_lowest_form_eV": {"r²SCAN": 0.29}}, {"form": "D", "atoms_between_sites": ["Si"], "Si_atom_farthest_off_a_site": {"neighbours_A": {"Si": [2.24, 2.41, 2.42, 2.42, 2.58, 2.58, 2.59, 2.7], "Ni": [2.46, 2.46, 2.46]}, "next_atom_beyond_those_A": 3.11, "Voronoi_volume_A3": 11.0, "from_the_nearest_Si_site_A": 1.86, "Bader_charge_e": 0.27}, "host_atoms_well_off_their_sites": 1, "over_the_lowest_form_eV": {"r²SCAN": 0.61}}], "main_hops": [{"hop": 1, "between_forms": ["D", "D"], "atoms_that_move_A": [["Si", 2.73], ["Si", 2.58]], "Si_at_the_top": {"neighbours_A": {"Si": [2.21, 2.32, 2.32, 2.48], "Ni": [2.27, 2.43, 2.43]}, "next_atom_beyond_those_A": 2.85, "Voronoi_volume_A3": 12.5}, "top_over_its_two_ends_eV": {"r²SCAN": [0.53, 0.53]}, "top_over_the_lowest_form_eV": {"r²SCAN": 1.14}}], "lowest_route_in_any_direction": {"hops_in_a_repeat": 1, "repeat_A": 3.8, "highest_hop": 1, "migration_barrier_eV": {"r²SCAN": 1.14, "PBEsol": 0.95, "RPBE": 0.88}}}], "at_the_boundary": [{"defect": "the Si interstitial", "searched": {"PET-MAD": {"starts": 167, "forms": 7, "paths": 661}, "r²SCAN": {"forms": 9, "paths": 5, "further_tops_looked_at": 15}}, "forms": [{"form": "A", "atoms_between_sites": ["Si"], "Si_atom_farthest_off_a_site": {"height_A": 0.0, "neighbours_A": {"Ni": [2.13, 2.13], "Si": [2.59, 2.59, 2.59, 2.59, 2.59, 2.59]}, "next_atom_beyond_those_A": 3.55, "Voronoi_volume_A3": 15.5, "from_the_nearest_Si_site_A": 2.5, "Bader_charge_e": 0.39}, "host_atoms_well_off_their_sites": 1, "over_the_lowest_form_eV": {"r²SCAN": 0.0}}, {"form": "B", "atoms_between_sites": ["Si", "Si", "Si"], "Si_atom_farthest_off_a_site": {"height_A": 0.0, "neighbours_A": {"Ni": [2.24, 2.24], "Si": [2.44, 2.47]}, "next_atom_beyond_those_A": 2.94, "Voronoi_volume_A3": 16.3, "from_the_nearest_Si_site_A": 1.86, "Bader_charge_e": 0.35}, "host_atoms_well_off_their_sites": 3, "over_the_lowest_form_eV": {"r²SCAN": 0.19}}, {"form": "C", "atoms_between_sites": ["Si", "Si"], "Si_atom_farthest_off_a_site": {"height_A": 0.11, "neighbours_A": {"Ni": [2.17, 2.28], "Si": [2.34, 2.4, 2.55, 2.58]}, "next_atom_beyond_those_A": 3.08, "Voronoi_volume_A3": 15.7, "from_the_nearest_Si_site_A": 2.02, "Bader_charge_e": 0.33}, "host_atoms_well_off_their_sites": 2, "over_the_lowest_form_eV": {"r²SCAN": 0.7}}, {"form": "D", "atoms_between_sites": ["Si", "Si", "Si", "Si", "Si"], "Si_atom_farthest_off_a_site": {"height_A": 0.0, "neighbours_A": {"Ni": [2.25, 2.25], "Si": [2.43, 2.43]}, "next_atom_beyond_those_A": 3.02, "Voronoi_volume_A3": 16.8, "from_the_nearest_Si_site_A": 2.26, "Bader_charge_e": 0.25}, "host_atoms_well_off_their_sites": 5, "over_the_lowest_form_eV": {"r²SCAN": 0.97}}, {"form": "E", "atoms_between_sites": ["Si"], "Si_atom_farthest_off_a_site": {"height_A": 0.5, "neighbours_A": {"Si": [2.45, 2.45, 2.45, 2.51, 2.81, 2.82, 2.84], "Ni": [2.61, 2.62, 2.62]}, "next_atom_beyond_those_A": 3.27, "Voronoi_volume_A3": 14.8, "from_the_nearest_Si_site_A": 2.16, "Bader_charge_e": 0.21}, "host_atoms_well_off_their_sites": 1, "over_the_lowest_form_eV": {"r²SCAN": 1.03}}, {"form": "F", "atoms_between_sites": ["Si", "Si", "Si", "Si"], "Si_atom_farthest_off_a_site": {"height_A": 0.06, "neighbours_A": {"Ni": [2.21, 2.3], "Si": [2.43, 2.48, 2.56]}, "next_atom_beyond_those_A": 3.04, "Voronoi_volume_A3": 16.5, "from_the_nearest_Si_site_A": 2.14, "Bader_charge_e": 0.26}, "host_atoms_well_off_their_sites": 4, "over_the_lowest_form_eV": {"r²SCAN": 1.18}}, {"form": "G", "atoms_between_sites": ["Si"], "Si_atom_farthest_off_a_site": {"height_A": 3.15, "neighbours_A": {"Si": [2.34, 2.46, 2.46, 2.46, 2.55, 2.55, 2.55, 2.56], "Ni": [2.34, 2.34, 2.34]}, "next_atom_beyond_those_A": 3.04, "Voronoi_volume_A3": 10.7, "from_the_nearest_Si_site_A": 1.95, "Bader_charge_e": 0.17}, "host_atoms_well_off_their_sites": 1, "over_the_lowest_form_eV": {"r²SCAN": 3.58}}], "main_hops": [{"hop": 1, "between_forms": ["A", "A"], "atoms_that_move_A": [["Si", 3.81]], "Si_at_the_top": {"height_A": 0.31, "neighbours_A": {"Si": [2.42, 2.42, 2.62, 2.62, 2.62, 2.64, 2.93], "Ni": [2.53, 2.88, 2.89]}, "next_atom_beyond_those_A": 3.04, "Voronoi_volume_A3": 14.9, "Bader_charge_e": 0.25}, "top_over_its_two_ends_eV": {"r²SCAN": [1.05, 1.05]}, "top_over_the_lowest_form_eV": {"r²SCAN": 1.05}}], "lowest_route_along_[1-10]": {"hops_in_a_repeat": 1, "repeat_A": {"[1-10]": 3.81, "[11-2]": 0.0}, "highest_hop": 1, "migration_barrier_eV": {"r²SCAN": 1.05, "PBEsol": 0.76, "RPBE": 0.75}}, "lowest_route_along_[11-2]": {"hops_in_a_repeat": 1, "repeat_A": {"[1-10]": 1.9, "[11-2]": 3.3}, "highest_hop": 1, "migration_barrier_eV": {"r²SCAN": 1.05, "PBEsol": 0.76, "RPBE": 0.75}}}], "result": {"in the perfect crystal": {"migration_barrier_eV": {"r²SCAN": 1.14, "PBEsol": 0.95, "RPBE": 0.88}}, "along [1-10]": {"migration_barrier_eV": {"r²SCAN": 1.05, "PBEsol": 0.76, "RPBE": 0.75}}, "along [11-2]": {"migration_barrier_eV": {"r²SCAN": 1.05, "PBEsol": 0.76, "RPBE": 0.75}}, "segregation_energy_eV_negative_if_bound": {"r²SCAN": -3.97, "PBEsol": -3.66, "RPBE": -3.29}, "easiest_top_over_the_lowest_state_in_the_perfect_crystal_eV": {"r²SCAN": -2.92, "PBEsol": -2.9, "RPBE": -2.55}, "easiest_direction_less_the_perfect_crystal_eV": {"r²SCAN": -0.08, "PBEsol": -0.19, "RPBE": -0.14}, "agreement": "The methods agree on the sign. In r²SCAN, PBEsol and RPBE the migration barrier is lower along the boundary. They span 0.11 eV, or 58% of the largest.", "with_the_segregation_energy_counted": {"about": "That difference plus the segregation energy is the change in the activation energy of the flux that this defect carries, while it's dilute and in equilibrium with the perfect crystal. A strongly bound one soon fills its sites, and then gains less. Another defect may carry more.", "easiest_direction_less_the_perfect_crystal_eV": {"r²SCAN": -4.06, "PBEsol": -3.85, "RPBE": -3.43}, "agreement": "The methods agree on the sign. In r²SCAN, PBEsol and RPBE that flux has a lower activation energy along the boundary. They span 0.63 eV, or 16% of the largest."}, "log10_rates": {"about": "The common logarithm of (kT/h) exp(−E/kT), per second, with that migration barrier as E. The prefactor is assumed, and entropies and correlation are left out, so it may be off by a few powers of ten. It's for a defect that is already there.", "at_100_C": {"easiest direction": {"r²SCAN": -1.3, "PBEsol": 2.6, "RPBE": 2.8, "spread": 4.1}, "perfect crystal": {"r²SCAN": -2.5, "PBEsol": 0.1, "RPBE": 1.0, "spread": 3.5}}, "at_400_C": {"easiest direction": {"r²SCAN": 5.3, "PBEsol": 7.5, "RPBE": 7.5, "spread": 2.2}, "perfect crystal": {"r²SCAN": 4.6, "PBEsol": 6.0, "RPBE": 6.6, "spread": 2.0}}}}, "structures": {"of": "the Si interstitial, at the boundary, relaxed in r²SCAN", "cell_A": [[9.5214, -3.2983, 0.0], [7.6171, 6.5966, 0.0], [0.0, 0.0, 32.7343]], "boundary_at_z_A": 16.37, "symbols": "Si Si Si Si Si Si Si Si Si Si Si Si Si Si Ni Ni Ni Ni Ni Ni Ni Ni Ni Ni Ni Ni Ni Ni Ni Ni Ni Ni Ni Ni Ni Ni Ni Ni Ni Ni Ni Ni Ni Ni Ni Ni Ni Ni Ni Ni Ni Ni Ni Ni Ni Ni Ni Ni Ni Ni Ni Ni Ni Ni Ni Ni Ni Ni Ni Ni Ni Ni Ni Ni Ni Ni Ni Ni Ni Ni Ni Ni Ni Ni Si Si Si Si Si Si Si Si Si Si Si Si Si Si Si Si Si Si Si Si Si Si Si Si Si Si Si Si Si Si Si Si Si Si Si Si Si Si Si Si Si Si Si Si Si Si Si Si Si Si Si Si Si Si Si Si Si Si Si Si Si Si Si Si Si Si Si Si Si Si Si Si Si Si Si Si Si Si Si Si Si Si Si Si Si Si Si Si Si Si Si Si Si Si Si Si Si Si Si Si Si Si Si Si Si Si Si Si Si Si Si Si Si Si Si Si Si Si Si Si Si Si Si Si Si Si Si", "lowest_form_A": [[1.9, 0.0, 1.2], [1.9, 0.0, 31.53], [5.71, 0.0, 1.2], [5.71, 0.0, 31.53], [7.62, 3.3, 1.2], [7.62, 3.3, 31.53], [9.52, 0.0, 1.2], [9.52, 0.0, 31.53], [11.43, 3.3, 1.2], [11.43, 3.3, 31.53], [13.33, -0.0, 1.2], [13.33, -0.0, 31.53], [15.23, 3.3, 1.2], [15.23, 3.3, 31.53], [1.9, 2.2, 2.07], [3.81, 1.1, 5.09], [1.9, -0.01, 8.15], [1.91, 2.19, 11.22], [3.81, 1.09, 14.24], [3.81, 1.09, 18.5], [1.91, 2.19, 21.52], [1.9, -0.01, 24.58], [3.81, 1.1, 27.64], [1.9, 2.2, 30.66], [5.71, 2.2, 2.07], [7.62, 1.1, 5.09], [5.72, -0.01, 8.15], [5.71, 2.19, 11.22], [7.61, 1.09, 14.27], [7.61, 1.09, 18.46], [5.71, 2.19, 21.52], [5.72, -0.01, 24.58], [7.62, 1.1, 27.64], [5.71, 2.2, 30.66], [7.62, 5.5, 2.07], [9.52, 4.4, 5.09], [7.62, 3.29, 8.16], [7.61, 5.48, 11.23], [9.53, 4.4, 14.27], [9.53, 4.4, 18.46], [7.61, 5.48, 21.51], [7.62, 3.29, 24.57], [9.52, 4.39, 27.64], [7.62, 5.5, 30.66], [9.52, 2.2, 2.07], [11.42, 1.1, 5.09], [9.52, -0.0, 8.16], [9.52, 2.19, 11.25], [11.43, 1.08, 14.27], [11.43, 1.08, 18.46], [9.52, 2.19, 21.49], [9.52, -0.0, 24.57], [11.42, 1.1, 27.64], [9.52, 2.2, 30.66], [11.42, 5.5, 2.07], [13.33, 4.39, 5.09], [11.42, 3.29, 8.16], [11.43, 5.49, 11.22], [13.33, 4.41, 14.27], [13.33, 4.41, 18.47], [11.43, 5.49, 21.52], [11.42, 3.29, 24.57], [13.33, 4.39, 27.64], [11.42, 5.5, 30.66], [13.33, 2.2, 2.07], [15.24, 1.1, 5.09], [13.33, -0.0, 8.15], [13.33, 2.2, 11.23], [15.22, 1.08, 14.27], [15.22, 1.08, 18.47], [13.33, 2.2, 21.51], [13.33, -0.0, 24.58], [15.24, 1.1, 27.64], [13.33, 2.2, 30.66], [15.23, 5.5, 2.07], [17.14, 4.4, 5.09], [15.23, 3.29, 8.15], [15.24, 5.49, 11.23], [17.16, 4.38, 14.27], [17.16, 4.38, 18.47], [15.24, 5.49, 21.51], [15.24, 3.29, 24.58], [17.14, 4.4, 27.64], [15.23, 5.5, 30.66], [3.81, 1.1, 2.64], [1.9, 2.2, 4.3], [1.9, -0.0, 5.81], [3.81, 1.1, 7.39], [1.91, 2.19, 8.92], [1.9, -0.01, 10.49], [3.81, 1.09, 11.99], [1.88, 2.21, 13.61], [1.84, -0.05, 15.13], [1.84, -0.05, 17.6], [1.88, 2.21, 19.13], [3.81, 1.09, 20.74], [1.9, -0.01, 22.24], [1.91, 2.19, 23.82], [3.81, 1.1, 25.34], [1.9, -0.0, 26.93], [1.9, 2.2, 28.44], [3.81, 1.1, 30.09], [7.62, 1.1, 2.64], [5.71, 2.2, 4.3], [5.71, -0.0, 5.81], [7.62, 1.09, 7.39], [5.71, 2.19, 8.92], [5.72, -0.01, 10.49], [7.62, 1.09, 12.03], [5.74, 2.2, 13.61], [5.79, -0.04, 15.14], [5.79, -0.04, 17.6], [5.74, 2.2, 19.13], [7.62, 1.09, 20.7], [5.73, -0.01, 22.24], [5.71, 2.19, 23.82], [7.62, 1.09, 25.34], [5.71, -0.0, 26.93], [5.71, 2.2, 28.44], [7.62, 1.1, 30.09], [9.52, 4.4, 2.64], [7.62, 5.5, 4.3], [7.62, 3.3, 5.81], [9.52, 4.39, 7.39], [7.62, 5.49, 8.92], [7.62, 3.29, 10.5], [9.52, 4.39, 12.03], [7.59, 5.47, 13.65], [7.62, 3.3, 15.16], [7.62, 3.3, 17.58], [7.59, 5.47, 19.09], [9.52, 4.39, 20.7], [7.62, 3.29, 22.23], [7.62, 5.49, 23.82], [9.52, 4.39, 25.34], [7.62, 3.29, 26.92], [7.62, 5.5, 28.44], [9.52, 4.4, 30.09], [11.42, 1.1, 2.64], [9.52, 2.2, 4.3], [9.52, 0.0, 5.81], [11.42, 1.1, 7.39], [9.52, 2.19, 8.93], [9.53, -0.0, 10.5], [11.43, 1.09, 12.03], [9.52, 2.19, 13.7], [9.52, -0.01, 15.16], [9.52, -0.01, 17.58], [9.52, 2.19, 19.03], [11.43, 1.09, 20.7], [9.53, -0.0, 22.23], [9.52, 2.19, 23.8], [11.42, 1.1, 25.34], [9.52, -0.0, 26.92], [9.52, 2.2, 28.44], [11.42, 1.1, 30.09], [13.33, 4.4, 2.64], [11.42, 5.5, 4.3], [11.42, 3.3, 5.81], [13.33, 4.39, 7.39], [11.43, 5.49, 8.92], [11.42, 3.29, 10.5], [13.33, 4.4, 12.02], [11.42, 5.46, 13.61], [11.43, 3.29, 15.16], [11.43, 3.29, 17.58], [11.42, 5.46, 19.13], [13.34, 4.4, 20.71], [11.42, 3.29, 22.23], [11.43, 5.49, 23.82], [13.33, 4.39, 25.34], [11.42, 3.3, 26.92], [11.42, 5.5, 28.44], [13.33, 4.4, 30.09], [15.23, 1.1, 2.64], [13.33, 2.2, 4.3], [13.33, 0.0, 5.81], [15.24, 1.1, 7.39], [13.33, 2.2, 8.92], [13.33, 0.0, 10.49], [15.23, 1.09, 12.02], [13.32, 2.23, 13.65], [13.33, 0.08, 15.13], [13.33, 0.08, 17.6], [13.33, 2.23, 19.09], [15.23, 1.09, 20.71], [13.33, 0.0, 22.24], [13.33, 2.2, 23.82], [15.24, 1.1, 25.34], [13.33, -0.0, 26.93], [13.33, 2.19, 28.44], [15.23, 1.1, 30.09], [17.14, 4.4, 2.64], [15.23, 5.5, 4.3], [15.23, 3.3, 5.81], [17.14, 4.39, 7.39], [15.24, 5.49, 8.92], [15.24, 3.29, 10.49], [17.14, 4.38, 12.02], [15.27, 5.48, 13.65], [15.24, 3.29, 15.16], [15.24, 3.29, 17.58], [15.27, 5.48, 19.08], [17.14, 4.38, 20.71], [15.24, 3.29, 22.24], [15.24, 5.49, 23.82], [17.14, 4.39, 25.34], [15.23, 3.3, 26.93], [15.23, 5.49, 28.44], [17.14, 4.4, 30.09], [3.81, 1.09, 16.37]], "top_of_the_easiest_route_A": [[1.9, 0.0, 1.2], [1.9, 0.0, 31.53], [5.71, 0.0, 1.2], [5.71, 0.0, 31.53], [7.62, 3.3, 1.2], [7.62, 3.3, 31.53], [9.52, 0.0, 1.2], [9.52, 0.0, 31.53], [11.43, 3.3, 1.2], [11.43, 3.3, 31.53], [13.33, 0.0, 1.2], [13.33, 0.0, 31.53], [15.23, 3.3, 1.2], [15.23, 3.3, 31.53], [1.9, 2.2, 2.08], [3.8, 1.1, 5.1], [1.89, -0.01, 8.15], [1.89, 2.19, 11.19], [3.77, 1.1, 14.29], [3.74, 1.12, 18.39], [1.92, 2.18, 21.6], [1.92, -0.02, 24.59], [3.81, 1.09, 27.64], [1.9, 2.2, 30.66], [5.71, 2.2, 2.07], [7.61, 1.1, 5.1], [5.7, -0.0, 8.17], [5.69, 2.19, 11.24], [7.59, 1.09, 14.26], [7.61, 1.07, 18.46], [5.71, 2.17, 21.47], [5.72, -0.02, 24.56], [7.61, 1.09, 27.64], [5.71, 2.2, 30.66], [7.62, 5.5, 2.07], [9.51, 4.39, 5.1], [7.6, 3.29, 8.17], [7.6, 5.49, 11.23], [9.51, 4.37, 14.27], [9.56, 4.32, 18.47], [7.64, 5.48, 21.5], [7.62, 3.28, 24.55], [9.52, 4.38, 27.64], [7.62, 5.5, 30.66], [9.52, 2.2, 2.07], [11.42, 1.1, 5.1], [9.51, -0.0, 8.16], [9.51, 2.19, 11.24], [11.42, 1.08, 14.25], [11.47, 1.01, 18.44], [9.54, 2.17, 21.48], [9.52, -0.01, 24.59], [11.43, 1.09, 27.64], [9.52, 2.2, 30.66], [11.42, 5.5, 2.07], [13.32, 4.4, 5.1], [11.41, 3.3, 8.17], [11.41, 5.5, 11.25], [13.32, 4.39, 14.28], [13.34, 4.38, 18.45], [11.44, 5.5, 21.48], [11.43, 3.29, 24.56], [13.33, 4.39, 27.63], [11.42, 5.5, 30.66], [13.33, 2.2, 2.07], [15.23, 1.1, 5.09], [13.32, -0.0, 8.15], [13.31, 2.19, 11.24], [15.23, 1.1, 14.27], [15.29, 1.1, 18.48], [13.33, 2.18, 21.49], [13.35, -0.01, 24.59], [15.24, 1.09, 27.64], [13.33, 2.2, 30.66], [15.23, 5.5, 2.07], [17.13, 4.4, 5.1], [15.22, 3.29, 8.16], [15.22, 5.49, 11.24], [17.13, 4.39, 14.25], [17.21, 4.38, 18.45], [15.26, 5.47, 21.48], [15.24, 3.28, 24.56], [17.14, 4.39, 27.64], [15.23, 5.5, 30.66], [3.81, 1.1, 2.65], [1.9, 2.2, 4.3], [1.9, -0.0, 5.81], [3.8, 1.09, 7.4], [1.9, 2.19, 8.91], [1.89, -0.02, 10.5], [3.79, 1.1, 12.04], [1.88, 2.19, 13.58], [1.87, -0.04, 15.12], [1.9, -0.2, 17.54], [1.9, 2.18, 19.3], [3.81, 1.09, 20.67], [1.92, -0.03, 22.25], [1.92, 2.18, 23.86], [3.82, 1.08, 25.34], [1.91, -0.02, 26.93], [1.91, 2.19, 28.43], [3.81, 1.1, 30.09], [7.62, 1.1, 2.65], [5.7, 2.2, 4.3], [5.7, -0.0, 5.82], [7.6, 1.1, 7.4], [5.7, 2.19, 8.93], [5.7, -0.01, 10.51], [7.6, 1.09, 12.03], [5.69, 2.19, 13.68], [5.69, -0.0, 15.15], [5.71, -0.02, 17.57], [5.71, 2.17, 19.04], [7.63, 1.07, 20.69], [5.74, -0.02, 22.21], [5.72, 2.18, 23.79], [7.62, 1.09, 25.34], [5.72, -0.01, 26.91], [5.71, 2.19, 28.44], [7.62, 1.1, 30.09], [9.52, 4.4, 2.65], [7.61, 5.5, 4.3], [7.61, 3.3, 5.82], [9.51, 4.39, 7.4], [7.61, 5.49, 8.93], [7.6, 3.29, 10.51], [9.51, 4.39, 12.04], [7.61, 5.48, 13.67], [7.61, 3.28, 15.16], [7.64, 3.26, 17.57], [7.66, 5.47, 19.08], [9.54, 4.37, 20.7], [7.63, 3.27, 22.2], [7.63, 5.48, 23.8], [9.53, 4.38, 25.34], [7.62, 3.29, 26.91], [7.62, 5.49, 28.44], [9.52, 4.4, 30.09], [11.42, 1.1, 2.65], [9.51, 2.19, 4.3], [9.51, -0.0, 5.81], [11.41, 1.1, 7.4], [9.51, 2.19, 8.93], [9.5, -0.0, 10.5], [11.41, 1.09, 12.02], [9.5, 2.18, 13.68], [9.5, -0.01, 15.13], [9.51, -0.01, 17.53], [9.55, 2.13, 19.04], [11.44, 1.07, 20.7], [9.52, -0.01, 22.25], [9.53, 2.18, 23.8], [11.43, 1.09, 25.33], [9.52, -0.01, 26.93], [9.52, 2.19, 28.44], [11.43, 1.1, 30.09], [13.33, 4.4, 2.65], [11.42, 5.49, 4.3], [11.42, 3.3, 5.82], [13.32, 4.39, 7.4], [11.42, 5.49, 8.94], [11.41, 3.3, 10.51], [13.32, 4.39, 12.04], [11.42, 5.49, 13.69], [11.42, 3.27, 15.15], [11.46, 3.24, 17.57], [11.45, 5.48, 19.04], [13.34, 4.38, 20.69], [11.44, 3.29, 22.21], [11.44, 5.49, 23.79], [13.34, 4.38, 25.33], [11.43, 3.29, 26.91], [11.43, 5.48, 28.43], [13.33, 4.4, 30.08], [15.23, 1.1, 2.65], [13.32, 2.2, 4.3], [13.32, 0.0, 5.81], [15.22, 1.1, 7.4], [13.32, 2.19, 8.93], [13.32, -0.0, 10.5], [15.22, 1.09, 12.03], [13.32, 2.2, 13.67], [13.33, 0.03, 15.12], [13.48, 0.09, 17.55], [13.35, 2.19, 19.06], [15.25, 1.08, 20.7], [13.35, -0.01, 22.25], [13.34, 2.18, 23.8], [15.25, 1.09, 25.34], [13.34, -0.01, 26.93], [13.33, 2.19, 28.43], [15.24, 1.1, 30.09], [17.14, 4.4, 2.65], [15.23, 5.49, 4.3], [15.23, 3.3, 5.82], [17.13, 4.39, 7.4], [15.22, 5.49, 8.93], [15.22, 3.29, 10.51], [17.13, 4.39, 12.02], [15.22, 5.49, 13.68], [15.24, 3.3, 15.15], [15.27, 3.29, 17.57], [15.26, 5.46, 19.03], [17.16, 4.38, 20.7], [15.24, 3.27, 22.22], [15.25, 5.48, 23.8], [17.14, 4.38, 25.34], [15.24, 3.29, 26.92], [15.23, 5.49, 28.43], [17.14, 4.4, 30.09], [2.14, 2.05, 16.67]]}, "notes_on_the_results": {"doubts": ["For the Si interstitial, in the perfect crystal: its lowest form has an atom on another element's site, and might come apart."]}, "run_times": ["search for forms and paths on the learned potential PET-MAD (211 atoms): 4,557 s on 16 vCPUs (AMD EPYC).", "r²SCAN relaxations of forms, paths and saddles in the DFT code, 21 runs (211 atoms): 88 to 1,489 s each on 16 vCPUs (AMD EPYC, Intel Xeon, Intel Xeon 6975P-C).", "search for forms and paths on the learned potential PET-MAD, 14 runs (97 to 211 atoms): 3 to 6,065 s each on 8 vCPUs (AMD EPYC, Intel Xeon).", "r²SCAN single point, with a search for lower electronic states, in the DFT code, 3 runs (211 atoms): 804 to 2,942 s each on 16 vCPUs (AMD EPYC, Intel Xeon).", "r²SCAN single point, with a search for lower electronic states, in the DFT code, 5 runs (211 atoms): 59 to 65 s each on one H100.", "PBEsol stresses of the perfect crystal, for its lattice, in the DFT code (3 atoms): 6 s on 16 vCPUs (AMD EPYC).", "PBEsol single point, with a search for lower electronic states, in the DFT code, 2 runs (211 atoms): 26 to 27 s each on one H100.", "RPBE stresses of the perfect crystal, for its lattice, in the DFT code (3 atoms): 6 s on 16 vCPUs (AMD EPYC).", "RPBE single point, with a search for lower electronic states, in the DFT code (211 atoms): 516 s on 16 vCPUs (Intel Xeon).", "RPBE single point, with a search for lower electronic states, in the DFT code (211 atoms): 27 s on one H100.", "r²SCAN single point, with a search for lower electronic states, in the DFT code (210 atoms): 57 s on one H200.", "PBEsol single point, with a search for lower electronic states, in the DFT code (210 atoms): 40 s on one H200.", "RPBE single point, with a search for lower electronic states, in the DFT code (210 atoms): 25 s on one H200.", "r²SCAN relaxations of forms, paths and saddles in the DFT code, 6 runs (97 atoms): 63 to 747 s each on 8 vCPUs (AMD EPYC, Intel Xeon).", "r²SCAN single point, with a search for lower electronic states, in the DFT code, 6 runs (96 to 97 atoms): 359 to 540 s each on 8 vCPUs (AMD EPYC).", "PBEsol single point, with a search for lower electronic states, in the DFT code, 4 runs (96 to 97 atoms): 170 to 212 s each on 8 vCPUs (AMD EPYC, Intel Xeon).", "RPBE single point, with a search for lower electronic states, in the DFT code, 4 runs (96 to 97 atoms): 197 to 238 s each on 8 vCPUs (AMD EPYC, Intel Xeon)."]}